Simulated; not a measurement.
{"formula": "La8O5N3", "space_group": "R-3m", "property": "Bader charges", "method": {"name": "r²SCAN, with Bader's analysis of the density", "program": "our DFT code", "known_error": "In our tests on over 100 crystals, our DFT code's and VASP's mean charges of an element differed by 0.01 e in the median, and by about 0.3 e at most, in perchlorates, where our DFT code's match a calculation with all the electrons."}, "notes": ["A Bader charge is not an oxidation state: in a salt it's usually smaller, and in an alloy it also counts how the atoms share the space.", "Our own script averages the atoms' charges, and gives any maximum of the density on a bond between two like atoms of a non-metal or metalloid to those atoms.", "Electrons between the atoms, as in an electride, count as an atom's unless the density has a maximum there."], "values": {"mean_charges_e": {"La": 1.63, "O": -1.48, "N": -1.87}, "mean_basin_volumes_Å3": {"La": 20.6, "O": 13.9, "N": 15.7}}, "structure": {"cell": {"a": 7.356, "c": 18.014}, "sites": [["La", "6c", 0, 0, 0.2513], ["La", "18h", 0.1653, 0.8347, 0.5847], ["O", "3a", 0, 0, 0], ["O", "3b", 0, 0, 0.5], ["O", "9d", 0.5, 0, 0.5], ["N", "9e", 0.5, 0, 0]], "relaxed_in": "r²SCAN", "starting_structure": "a guess, made by putting other elements into another crystal's structure, and relaxing or resizing it with learned potentials"}, "ground_state": {"method": "r²SCAN", "program": "our DFT code", "energy_above_hull_meV_per_atom": 1, "magnetic_order": "none"}, "run_times": {"this_property": ["Our DFT code, r²SCAN single point with Bader charges (16 atoms, 7×7×7 k-mesh): 12 s on 16 vCPUs (AMD EPYC)."]}}